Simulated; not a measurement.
{"series": "Adsorption of ClF3 on fluorinated crystalline oxides", "what_changes": "the oxide", "about": "These values are gathered from the members' own records, and the series may have further members that aren't given here. A pair of members is compared in the methods that have both. The methods disagree on it if two put it in opposite orders, each by more than any stated margin, and it's otherwise too close to tell if one is within that margin. Signs are counted likewise. A percentage is null where the mean size is within the margin. Agreement between methods doesn't show that they're right.", "quantities": [{"quantity": "adsorption energy, in eV", "methods_and_checks": ["Plane-wave PAW DFT, with one adsorbate in a periodic slab's cell. A learned potential proposed the poses, r²SCAN+rVV10 relaxed the best, and the other functionals took its lowest structure, which they relaxed again on metals and left as it was elsewhere, so another form may be lower in them. Each value is for the lowest structure found in which the adsorbate stays whole, counted from the clean slab and the free adsorbate, and is negative for binding. A member that reacted in every start, or in effect in its lowest structure, is missing. Reactions weren't searched for and no barrier was calculated, so a member with no remark on a lower product may be only metastable too. Members can also differ in their cell, as each one's coverage shows, and unlike surfaces in their slab's thickness and in how fully they're ended."], "members": [{"member": "fluorinated α-Al₂O₃(0001), with 15.3 bridging F per nm²", "note": "0.7 per nm²; no bond to the surface; its class is unchecked against measurements", "r²SCAN+rVV10": -0.29, "rev-vdW-DF2": -0.2, "RPBE-D3": -0.17, "HSE06-D3": -0.23, "ωB97M-V": -0.27}, {"member": "α-cristobalite SiO₂(101) with 4.9 F per nm²", "note": "0.6 per nm²; no bond to the surface; its class is unchecked against measurements", "r²SCAN+rVV10": -0.36, "rev-vdW-DF2": -0.27, "RPBE-D3": -0.21, "HSE06-D3": -0.24, "ωB97M-V": -0.31}, {"member": "fluorinated anatase TiO₂(101), with 5.2 terminal F and 5.2 bridging F per nm²", "note": "0.9 per nm²; no bond to the surface; its class is unchecked against measurements", "r²SCAN+rVV10": -0.34, "rev-vdW-DF2": -0.22, "RPBE-D3": -0.18, "HSE06-D3": -0.27, "ωB97M-V": -0.3}, {"member": "fluorinated wurtzite ZnO(10-10), with 11.9 F per nm²", "note": "0.7 per nm²; F bonded to the surface's Zn at 2.09 Å, reaching below the outermost atoms; counted from a metastable form of the clean slab; the search also met a lower product of a reaction, at -1.68 eV in r²SCAN+rVV10; its class is unchecked against measurements", "r²SCAN+rVV10": -0.84, "rev-vdW-DF2": -0.57, "RPBE-D3": -0.31, "HSE06-D3": -0.5, "ωB97M-V": -0.67}, {"member": "fluorinated β-Ga₂O₃(010), with 2.9 terminal F and 8.7 bridging F per nm²", "note": "0.7 per nm²; F bonded to the surface's Ga at 1.88 Å; counted from a metastable form of the clean slab; its class is unchecked against measurements", "r²SCAN+rVV10": -1.45, "rev-vdW-DF2": -1.18, "RPBE-D3": -0.88, "HSE06-D3": -1.18, "ωB97M-V": -1.29}, {"member": "fluorinated bixbyite Y₂O₃(111), with 3.1 bridging F per nm²", "note": "0.5 per nm²; F bonded to the surface's Y at 2.37 Å; the search also met a lower product of a reaction, at -4.49 eV in r²SCAN+rVV10; its class is unchecked against measurements", "r²SCAN+rVV10": -2.21, "rev-vdW-DF2": -2.06, "RPBE-D3": -1.65, "HSE06-D3": -1.82, "ωB97M-V": -1.64}, {"member": "fluorinated monoclinic ZrO₂(-111), with 18.0 F per nm²", "note": "0.8 per nm²; F bonded to the surface's Zr at 2.13 Å, with 1 Cl–F bond much stretched, with 1 Zr–F bond of the slab opened; counted from a metastable form of the clean slab; its class is unchecked against measurements; its own record has a doubt", "r²SCAN+rVV10": -0.94, "rev-vdW-DF2": -0.72, "RPBE-D3": -0.36, "HSE06-D3": -0.82, "ωB97M-V": -0.93}, {"member": "fluorinated bixbyite In₂O₃(111), with 3.4 bridging F per nm²", "note": "0.6 per nm²; F bonded to the surface's In at 2.10 Å, with 1 Cl–F bond much stretched; the search also met a lower product of a reaction, at -2.93 eV in r²SCAN+rVV10; its class is unchecked against measurements; its own record has a doubt", "r²SCAN+rVV10": -1.5, "rev-vdW-DF2": -1.3, "RPBE-D3": -1.08, "HSE06-D3": -1.2, "ωB97M-V": -1.13}, {"member": "fluorinated rutile SnO₂(110), with 4.7 terminal F and 4.7 bridging F per nm²", "note": "0.8 per nm²; F bonded to the surface's Sn at 2.15 Å; its class is unchecked against measurements", "r²SCAN+rVV10": -0.53, "rev-vdW-DF2": -0.31, "RPBE-D3": 0.01, "HSE06-D3": -0.3, "ωB97M-V": -0.46}, {"member": "fluorinated monoclinic HfO₂(-111), with 18.3 F per nm²", "note": "0.8 per nm²; F bonded to the surface's Hf at 2.10 Å, with 1 Cl–F bond much stretched, with 1 Hf–F bond of the slab opened; counted from a metastable form of the clean slab; its class is unchecked against measurements; its own record has a doubt", "r²SCAN+rVV10": -1.02, "rev-vdW-DF2": -0.74, "RPBE-D3": -0.38, "HSE06-D3": -0.86, "ωB97M-V": -0.98}], "agreement": {"margin": 0.05, "all methods": {"on_each_member's_sign": {"agree": 9, "disagree": 0, "too_close_to_tell": 1}, "on_each_pair's_order": {"agree": 36, "disagree": 4, "too_close_to_tell": 5}}, "rev-vdW-DF2 against r²SCAN+rVV10": {"on_each_member's_sign": {"agree": 10, "disagree": 0}, "on_each_pair's_order": {"agree": 40, "disagree": 0, "too_close_to_tell": 5}, "mean_difference": 0.191, "mean_absolute_difference_as_percent_of_the_mean_size": 20.1, "mean_absolute_difference_in_changes_between_members_as_percent_of_their_mean_size": 12.2}, "RPBE-D3 against r²SCAN+rVV10": {"on_each_member's_sign": {"agree": 9, "disagree": 0, "too_close_to_tell": 1}, "on_each_pair's_order": {"agree": 36, "disagree": 3, "too_close_to_tell": 6}, "mean_difference": 0.427, "mean_absolute_difference_as_percent_of_the_mean_size": 45.0, "mean_absolute_difference_in_changes_between_members_as_percent_of_their_mean_size": 31.4}, "HSE06-D3 against r²SCAN+rVV10": {"on_each_member's_sign": {"agree": 10, "disagree": 0}, "on_each_pair's_order": {"agree": 39, "disagree": 0, "too_close_to_tell": 6}, "mean_difference": 0.206, "mean_absolute_difference_as_percent_of_the_mean_size": 21.7, "mean_absolute_difference_in_changes_between_members_as_percent_of_their_mean_size": 19.4}, "ωB97M-V against r²SCAN+rVV10": {"on_each_member's_sign": {"agree": 10, "disagree": 0}, "on_each_pair's_order": {"agree": 40, "disagree": 0, "too_close_to_tell": 5}, "mean_difference": 0.15, "mean_absolute_difference_as_percent_of_the_mean_size": 15.8, "mean_absolute_difference_in_changes_between_members_as_percent_of_their_mean_size": 26.3}}}]}